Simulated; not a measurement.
{"formula": "MgNi2Si", "space_group": "P6_3/mmc", "property": "orbital make-up of the electronic states", "method": {"name": "r²SCAN, with Löwdin's projections of the states", "program": "our DFT code", "known_error": "In our tests on 61 crystals, our DFT code and VASP agreed within 0.05 eV on a centre and 1 point on a share nine times in ten, but another choice of orbitals often changes a share by 10 to 60% of itself, and typically moves a centre by 0.1 eV, or by 0.3 for an early metal's d and 0.7 for a metal's p."}, "notes": ["Our DFT code projects the states on free atoms' orbitals, made orthogonal by Löwdin's method, and our own script averages over energy, so counts and shares are approximate.", "A shell's centre is the mean energy of the middle 80% of its filled states, over all its element's atoms, and its marks are the means around their 10% and 90% points. Its count includes its share of the bonds, so a formally empty shell has one too.", "Energies are from the Fermi level, and states are counted down to −12 eV, or −17 for Si 3p. A shell may have gaps between its marks, so its centre is a mean and needn't be a level. Weight in a distant band can pull a mark far out, and the centre too.", "Densities of states are of both spins, and are converged to about 5%, except beside narrow peaks and in dips. Those at the Fermi level are averaged over about 0.1 eV, so beside a steep edge they take in its tail.", "The rest of the states lies in shells that aren't named, such as most elements' outer s, or in no orbital, as between the atoms. Most metals' empty p shells aren't projected on, so their neighbours' counts and shares take in part of that weight."], "structure": {"cell": {"a": 3.868, "c": 8.13}, "sites": [["Mg", "2c", "1/3", "2/3", 0.25], ["Ni", "4f", "1/3", "2/3", 0.5716], ["Si", "2a", 0, 0, 0]], "relaxed_in": "r²SCAN", "starting_structure": "a guess, made by putting other elements into another crystal's structure, and relaxing or resizing it with learned potentials"}, "values": {"filled_shells": {"Ni 3d": {"electrons_per_atom": 9.0, "centre_eV": -2.09, "lower_mark_eV": -3.8, "upper_mark_eV": -0.9}, "Si 3p": {"electrons_per_atom": 3.3, "centre_eV": -4.08, "lower_mark_eV": -6.2, "upper_mark_eV": -0.9}}, "states_at_the_fermi_level_per_eV_per_atom": 0.54, "mean_states_per_eV_per_atom_in_ranges_from_the_fermi_level": {"−1.5 to 0 eV": 1.13, "−0.3 to 0 eV": 0.58, "0 to 0.3 eV": 0.46, "0 to 1.5 eV": 0.28}, "shares_at_the_fermi_level_percent": {"Ni 3d": 50, "Si 3p": 23, "the rest": 27}, "states_at_the_fermi_level_per_eV_per_atom_of_its_element": {"Ni 3d": 0.54, "Si 3p": 0.5}}, "ground_state": {"method": "r²SCAN", "program": "our DFT code", "energy_above_hull_meV_per_atom": 83, "magnetic_order": "none"}, "notes_on_the_results": {"notes": ["Within 1.5 eV of the Fermi level the density of states, per eV and atom and averaged over about 0.1 eV, is highest (2.78) at the lower end of that range. Within 1.5 eV of the Fermi level it is lowest (0.18) at +1.25 eV."]}, "run_times": {"this_property": ["Our DFT code, r²SCAN single point with density of states (8 atoms, 605 k-points, 3,200-point k-mesh for the density of states): 32 s on 4 vCPUs (Intel Xeon)."]}}